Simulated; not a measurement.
{"formula": "Ce4CmO10", "space_group": "I4/mmm", "property": "magnetic ordering temperature, exchange couplings and magnons", "method": {"name": "r²SCAN fit to collinear orders' energies, with a classical Monte Carlo", "program": "The DFT code and UppASD 6.0.2", "known_error": "Our tests had too few crystals with such spins to give its error."}, "notes": ["The couplings are from the energies of collinear orders, with the relaxed crystal held. 6 runs were made, in cells of up to 30 atoms. The k-meshes have 60 to 64 points.", "The Curie–Weiss temperature is much rougher than an ordering temperature, and can have the wrong sign where couplings compete.", "With the same couplings, quantum spins S would have mean-field and Curie–Weiss temperatures (S + 1)/S times as large as these classical ones.", "The remaining notes are on the crystal's structure and ground state.", "Nearly all the compounds of Cm from which the hull is built are copies of like elements' compounds, so a missing competing phase is likelier than usual.", "r²SCAN can choose the wrong magnetic order, or give one to a crystal that really has none."], "caution": "Some of these results are doubtful; see the notes after them.", "values": {"neel_temperature_K": null}, "structure": {"cell": {"a": 3.839, "c": 27.132}, "sites": [["Ce", "4e", 0, 0, 0.1999], ["Ce", "4e", 0, 0, 0.4005], ["Cm", "2a", 0, 0, 0], ["O", "4d", 0, 0.5, 0.25], ["O", "8g", 0, 0.5, 0.0496], ["O", "8g", 0, 0.5, 0.1497]], "relaxed_in": "r²SCAN", "starting_structure": "a guess, made by putting other elements into another crystal's structure, with its cell estimated from like compounds, by learned potentials and a fit to DFT's volumes"}, "ground_state": {"method": "r²SCAN", "program": "dft", "energy_above_hull_meV_per_atom": 3, "magnetic_order": "antiferromagnetic"}, "notes_on_the_results": {"notes": ["Because of the f moments of Cm, none of the figures below is given as a value.", "They are fitted to E = −Σ J e·e over pairs of unit vectors, so a positive J favours parallel spins. There are 3 couplings, out to 13.8 Å, which take in those of longer bonds. The fit has no separate term for one bond within that reach, at 7.68 Å, so its coupling is either missing or taken in by others. The model lacks a coupling between spins two steps apart along a row of neighbours, at 7.7 Å, which no order in a merely doubled cell can show. They have as many terms as there are energies, so nothing tests the fit. The spins are Cm 6.0 μB, by the orders' net moments. Spin–orbit coupling is left out, and the functional describes the f moments of Cm badly, so what follows may be far from the truth.", "The chief couplings in meV, each with the first atom's number of such neighbours and how their spins lie: Cm–Cm −5.90 (4 at 3.84 Å, opposed), −0.84 (4 at 5.43 Å, parallel), 0.00 (8 at 13.83 Å, half opposed).", "All of one atom's couplings add up to: Cm +20.2 meV. In such a sum each counts as positive where it favours this order. In the model, parallel spins lie 24 meV per spin above this order, with the structure held.", "In the model this order is stable against every small turn, so no spiral, canting or other order lies lower. But the coupling that the model lacks, two steps along a row, can turn such an order into a spiral, and usually lowers the ordering temperature. So a spiral isn't ruled out for the crystal.", "In a classical Monte Carlo (UppASD) it orders at 29 K, against 78 K in mean field. In one direction its order has next to no stiffness, since its layers or chains are hardly coupled or since couplings cancel, and a lone layer or chain of such spins never quite orders. So the Monte Carlo's figure is only an estimate: the temperature at which the order spreads across the finite sample that was simulated, or across one of its layers. Whether and where the real crystal orders would depend on its anisotropy and on quantum fluctuations, which are left out. The Curie–Weiss temperature is −104 K for these classical spins.", "Magnons, by UppASD's linear spin-wave theory without anisotropy: their band is 6.8 meV wide, and long waves travel at 2.7 km/s in the fastest direction. The long waves' speed in the slowest direction couldn't be settled.", "The remaining notes are on the crystal's structure and ground state.", "In r²SCAN, a gap as narrow as this crystal's is often half the real one, or less."]}, "run_times": {"this_property": ["r²SCAN single point, 6 runs (30 atoms, spin-polarised): from 34 s to 79 s (both of those: 60 k-points) on 16 vCPUs (Intel Xeon), summing to 5.1 min.", "UppASD, classical Heisenberg Monte Carlo temperature scan with the model's ground state and spin waves (2 spins and 16 couplings per cell, supercells of some thousands of spins): 32 s on 16 vCPUs (AMD EPYC).", "Together these used 91 vCPU-minutes."]}}